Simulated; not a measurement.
{"property": "nucleation of a metal on a surface: a small cluster, flat against heaped", "metal": "Ta", "atoms": 5, "substrate": "bare TiC(100)", "series": ["Ta clusters on bare TiC(100), by the number of atoms", "Clusters of 5 atoms on bare TiC(100), by the metal", "Clusters of 5 Ta atoms, by the substrate"], "slab": "The slab was cut from the bulk crystal, with 4 atomic layers. The lowest 2 are held at the bulk's places. Its cell has 104 atoms. ", "method": "Plane-wave PAW DFT, with a dipole correction, a 3×3 k-mesh and 0.15 eV of Gaussian smearing, from which the energies are extrapolated to none. r²SCAN+rVV10 (cutoff 450 eV) chose the structures. RPBE (420 eV) and PBEsol (420 eV) relaxed those again wherever they give a value, with no wider search. All are on r²SCAN+rVV10's lattice. In the DFT code each final energy had a search for lower electronic states with collinear spins, which doesn't try every magnetic order. There is no spin–orbit, zero-point or thermal term, and no vibrations were calculated. The free atom is in each method's lowest state, which needn't be the real atom's.", "search": "The learned potentials PET-MAD-S v1.6.0 and PET-OMat-S v1.0.0 (with D3) and a third one relaxed 470 random, grown and altered starts, and any that split or came within 4.3 Å of its periodic image was dropped. r²SCAN+rVV10 at 450 eV on a 2×2 k-mesh shifted off Γ began to relax 25 of their low structures, and went on with 4, of which 3 had the full settings. A potential also chose some of the relaxations' steps, but every structure here ends on DFT's own forces (at most 0.06 eV/Å, or 0.08 in the other relaxed methods).", "definitions": "A cluster is heaped if an atom sits on top of others, or stands over 1.2 Å above one and clearly further from the slab, so an upright one counts. Any other is called flat, and can be tilted, puckered or even three-dimensional. Either may be a saddle. One under which a bond of the slab has parted counts apart, as reacted. Reactions, alloying and defects weren't searched for. But for their difference, the energies are of the lower of flat and heaped, and a positive binding is a gain.", "known_errors": "This method missed our own marks against measurements. In r²SCAN+rVV10, dimers' binding on metals had a median error of 47% (0.09 eV; always guessing the measured median gives 34%), too strong in 6 of 14, with the right sign in 10 of 11 changes over 0.1 eV. Lone atoms' binding, nearly all on metals, had a median error of 26% (0.53 eV; always guessing the measured median gives 15%), too strong in 21 of 26, with the right sign in 48 of 62 changes over 0.1 eV. Whether the flat cluster of six is the lower gave the observed wetting in 50 of 59 pairs, and wrongly said 'wets' in 9 and 'does not wet' in 0, while guessing that metals alone are wetted gets 50. No nitride, silica or passivated face was among these. A search of twice the effort from another seed, on 25 random pairs of this sort, ended over 0.1 eV lower for 8 of 129 structures and as much higher for 1 (by at most 1.2 eV, or 11% of that one's binding against free atoms). It found 6 forms that the first hadn't, and missed 3. With a denser mesh (and a metal one layer thicker) or a wider sheet, the binding per atom of 12 clusters of four against free atoms moved by at most 0.09 eV (2%). Heaped less flat moved by at most 0.11 eV (10% of its mean size), but for one case whose new search missed the lowest heap, by 2.0 eV.", "doubts": ["Some of these results are doubtful; see the notes after them."], "energies_eV": {"heaped less flat, for the whole cluster (positive if flat is lower)": {"r²SCAN+rVV10": 0.26, "RPBE": 0.07, "PBEsol": 0.32}, "binding per atom, against lone adatoms": {"r²SCAN+rVV10": 0.97, "RPBE": 0.94, "PBEsol": 1.04}, "binding of the last atom, against a lone adatom": {"r²SCAN+rVV10": 0.83, "RPBE": 0.86, "PBEsol": 0.92}, "energy per atom over the bulk metal": {"r²SCAN+rVV10": 1.64, "RPBE": 1.52, "PBEsol": 1.54}, "binding per atom, against free atoms": {"r²SCAN+rVV10": 6.66, "RPBE": 5.96, "PBEsol": 7.39}, "binding against two clusters, of 3 and 2 atoms": {"r²SCAN+rVV10": 2.31, "PBEsol": 2.19}}, "agreement_on_the_sign": {"heaped less flat, for the whole cluster (positive if flat is lower)": "all 3 methods agree", "binding per atom, against lone adatoms": "all 3 methods agree"}, "reacted_over_the_lowest_intact_in_r²SCAN+rVV10_eV": -0.07, "structures_in_r²SCAN+rVV10": {"surface_cell_ang": [[11.02, 0.0], [0.0, 11.02]], "flat": {"shape": "planar", "raised_atoms": 0, "distances_between_neighbours_ang": [2.49, 2.51, 2.64, 2.76, 2.92, 3.06, 3.21], "each_atom's_nearest_in_the_slab_ang": ["C 2.08", "C 1.99", "C 2.15", "C 2.05", "C 2.03, C 2.06"], "heights_over_the_clean_slab's_highest_atom_but_H_ang": [2.09, 1.99, 2.17, 2.01, 1.86], "largest_move_of_a_slab_atom_but_H_ang": 0.48, "bader_charge_e": 2.18, "atoms'_Hirshfeld_moments_muB": [0.1, 0.2, 0.3, 0.2, 0.5], "moment_of_the_cell_muB": 1.7, "work_function_eV": 3.51, "binding_within_the_cluster_lifted_off_and_frozen_eV": 16.08, "binding_of_that_frozen_cluster_to_the_slab_eV": 17.24, "distance_to_its_periodic_image_ang": 6.5, "atoms_from_its_middle_ang": ["Ta 0.87 0.72 0.07", "Ta -1.23 2.52 -0.04", "Ta -2.15 0.21 0.14", "Ta -0.19 -1.55 -0.02", "Ta 2.71 -1.90 -0.16"], "nearest_slab_atoms_ang": ["C -1.24 2.67 -2.02", "C 2.22 -3.27 -1.58", "C -0.39 -1.65 -2.05", "C 3.80 -0.84 -1.55", "C 1.29 0.96 -1.95", "C -2.97 0.05 -1.84", "Ti 1.62 -1.09 -2.25", "Ti -0.86 0.51 -2.21", "Ti 4.40 -2.97 -2.14", "Ti -3.42 2.23 -2.08", "Ti 0.92 3.12 -2.10", "Ti 0.00 -3.79 -2.12", "Ti -1.67 4.78 -2.16", "Ti -2.55 -2.09 -2.10"]}, "heaped": {"shape": "three-dimensional", "raised_atoms": 1, "distances_between_neighbours_ang": [2.59, 2.59, 2.6, 2.6, 2.6, 2.6, 2.91, 2.91, 3.21], "each_atom's_nearest_in_the_slab_ang": ["C 2.12", "Ti 4.30", "C 2.12", "C 2.06", "C 2.06"], "heights_over_the_clean_slab's_highest_atom_but_H_ang": [2.12, 4.17, 2.12, 2.1, 2.1], "largest_move_of_a_slab_atom_but_H_ang": 0.1, "bader_charge_e": 1.34, "atoms'_Hirshfeld_moments_muB": [0.0, 0.8, 0.0, 0.0, 0.0], "moment_of_the_cell_muB": 0.7, "work_function_eV": 3.49, "binding_within_the_cluster_lifted_off_and_frozen_eV": 20.85, "binding_of_that_frozen_cluster_to_the_slab_eV": 12.21, "distance_to_its_periodic_image_ang": 7.1, "atoms_from_its_middle_ang": ["Ta -0.32 1.57 -0.40", "Ta 0.00 0.00 1.65", "Ta 0.32 -1.57 -0.40", "Ta 2.00 0.40 -0.42", "Ta -2.00 -0.40 -0.42"], "nearest_slab_atoms_ang": ["C -2.18 -0.44 -2.48", "C 2.18 0.44 -2.48", "C -0.43 2.15 -2.43", "C 0.43 -2.15 -2.43", "Ti 0.00 0.00 -2.65", "Ti 1.74 2.60 -2.60", "Ti -1.74 -2.60 -2.60", "Ti -2.60 1.74 -2.60", "Ti 2.60 -1.74 -2.60", "Ti 4.29 0.86 -2.66", "Ti -4.29 -0.86 -2.66"]}, "reacted": {"shape": "planar", "distances_between_neighbours_ang": [2.64, 2.65, 2.65, 2.88, 2.94, 2.96], "each_atom's_nearest_in_the_slab_ang": ["C 2.08, C 2.21", "C 2.08, C 2.14", "C 2.08, C 2.15", "C 2.08, C 2.19", "C 2.01"], "heights_over_the_clean_slab's_highest_atom_but_H_ang": [2.06, 2.11, 2.11, 2.08, 2.07], "slab_bonds_parted": {"C–Ti": 5}, "largest_move_of_a_slab_atom_but_H_ang": 2.61, "bader_charge_e": 3.26, "atoms'_Hirshfeld_moments_muB": [0.3, -0.6, 0.7, -0.3, 0.0], "moment_of_the_cell_muB": 0.0, "work_function_eV": 3.62, "distance_to_its_periodic_image_ang": 5.7, "atoms_from_its_middle_ang": ["Ta -2.43 0.86 -0.03", "Ta 1.01 -1.27 0.02", "Ta 0.44 1.56 0.03", "Ta -1.92 -1.73 -0.01", "Ta 2.90 0.58 -0.02"], "nearest_slab_atoms_ang": ["C 3.23 0.65 -2.00", "C -0.67 -0.14 0.50", "C 1.44 -1.90 -1.98", "C 0.60 2.32 -1.97", "C -2.69 -2.67 -1.83", "C -3.53 1.45 -1.85", "Ti -1.49 2.12 -2.20", "Ti -0.56 -2.51 -2.20", "Ti 1.20 0.25 -2.28", "Ti -3.32 -0.66 -2.20", "Ti 3.66 -1.54 -2.16", "Ti 2.81 2.85 -2.15", "Ti 5.34 1.10 -2.17"]}}, "lone_adatom": {"binding_against_the_free_atom_eV": {"r²SCAN+rVV10": 5.7, "RPBE": 5.02, "PBEsol": 6.36}, "in_r²SCAN+rVV10": {"each_atom's_nearest_in_the_slab_ang": ["C 1.99, C 1.99"], "heights_over_the_clean_slab's_highest_atom_but_H_ang": [1.71], "largest_move_of_a_slab_atom_but_H_ang": 0.36, "bader_charge_e": 0.87, "atoms'_Hirshfeld_moments_muB": [0.0], "moment_of_the_cell_muB": 0.0, "work_function_eV": 3.82}}, "free_atom's_unpaired_electrons": {"r²SCAN+rVV10": 3.0, "RPBE": 3.0, "PBEsol": 3.0}, "bulk_metal_cohesive_energy_eV": {"r²SCAN+rVV10": 8.31, "RPBE": 7.48, "PBEsol": 8.93}, "clean_slab_in_r²SCAN+rVV10": {"work_function_eV": 4.5}, "other_runs": "Those of the lone adatom, the clean slab and the other references are in this pair's record of two atoms, and each smaller cluster's in its own.", "notes_on_the_results": {"doubts": ["With 3 and 5 Ta a reacted structure lies lower in r²SCAN+rVV10, so the intact ones that the energies use are only metastable."]}, "run_times": ["relaxations with a learned potential, and not DFT, 5 runs (109 atoms): 1 to 22 s each on one shared H100.", "search for a cluster's structures on the learned potential PET-MAD-S v1.6.0 (109 atoms): 751 s on 8 vCPUs (AMD EPYC).", "search for a cluster's structures on the learned potential PET-OMat-S v1.0.0 (109 atoms): 310 s on 8 vCPUs (Intel Xeon).", "r²SCAN+rVV10 points of a first look at a cluster, in the DFT code, 11 runs (109 atoms): 75 to 316 s each on 8 vCPUs (AMD EPYC, AMD EPYC 9755, Intel Xeon).", "r²SCAN+rVV10 points of a first look at a cluster (first steps chosen on PET-MAD-S v1.6.0, corrected to them), in the DFT code, 9 runs (109 atoms): 124 to 419 s each on 8 vCPUs (AMD EPYC, AMD EPYC 9755, Intel Xeon).", "r²SCAN+rVV10 points of a first look at a cluster (first steps chosen on PET-OMat-S v1.0.0, corrected to them), in the DFT code, 5 runs (109 atoms): 127 to 436 s each on 8 vCPUs (AMD EPYC, AMD EPYC 9755, Intel Xeon).", "r²SCAN+rVV10 points that relax a cluster (first steps chosen on PET-OMat-S v1.0.0, corrected to them), in the DFT code, 2 runs (109 atoms): 203 to 424 s each on 8 vCPUs (AMD EPYC 9755).", "r²SCAN+rVV10 points that relax a cluster, with the search for lower states (first steps chosen on PET-OMat-S v1.0.0, corrected to them), in the DFT code, 2 runs (109 atoms): 2,314 to 2,588 s each on 32 vCPUs (AMD EPYC, AMD EPYC 9755).", "r²SCAN+rVV10 points that relax a cluster, with the search for lower states, in the DFT code (109 atoms): 1,340 s on 32 vCPUs (AMD EPYC 9755).", "RPBE points that relax a cluster, with the search for lower states (first steps chosen on PET-OMat-S v1.0.0, corrected to them), in the DFT code (109 atoms): 669 s on 32 vCPUs (Intel Xeon).", "PBEsol points that relax a cluster, with the search for lower states (first steps chosen on PET-OMat-S v1.0.0, corrected to them), in the DFT code (109 atoms): 548 s on 32 vCPUs (AMD EPYC).", "r²SCAN+rVV10 single points of a cluster lifted off its slab, with the search for lower states, in the DFT code, 2 runs (5 atoms): 385 to 692 s each on 8 vCPUs (AMD EPYC, Intel Xeon).", "RPBE points that relax a cluster, with the search for lower states, in the DFT code (109 atoms): 449 s on 32 vCPUs (AMD EPYC).", "PBEsol points that relax a cluster, with the search for lower states, in the DFT code (109 atoms): 1,320 s on 32 vCPUs (Intel Xeon)."]}